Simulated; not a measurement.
{"material": "P4/mmm CoPt(101) on Pnma MgB₄(001)", "family": "metals on semiconductors and insulators", "design": {"substrate": "MgB4", "film": "CoPt", "fit": 1}, "method": "One abrupt interface between two stoichiometric slabs in vacuum, at 0 K, with the film strained to the substrate. Indices are on the axes of each space group's standard setting. Each crystal was relaxed beforehand in r²SCAN+rVV10 in VASP. The learned potential PET-MAD ranked its faces and endings, and with D3 chose the arrangement, and but for magnetic metals and some other magnets set the film's thinning and inner displacements and each slab's far face, which DFT holds as they are. r²SCAN+rVV10 in our DFT code (PAW, 480 eV, dipole correction) relaxed up to 6 Å on each side of the interface, and the same atoms of each slab alone, for up to three pairs of endings. The values are those of the pair with the highest work of separation less the cost of its two cuts, which is the potential's less what the bare slabs gain in DFT. Band edges are those of the unstrained bulk crystals in HSE06, plus any spin–orbit shift from r²SCAN in VASP, lined up by the atoms' potentials in each slab's middle, and followed to the interface along any field there.", "check_against_measurements": {"summary": "The barriers were compared with published measurements on 249 pairs, whatever face was measured and with a pair's two barriers related by its measured gap, and were 0.45 eV off for electrons and 0.53 for holes (root mean square), with the largest misses on wide gaps. Their differences between two substrates under one metal beat predicting none, though for electrons only narrowly without the gaps of over 5 eV, but those between two metals on one substrate didn't: they were 0.44 eV off against 0.38, though 70% of those measured at 0.2 eV or more had the right sign. The works were compared with those of 62 pairs, mostly from liquid drops on ceramics or glass and then raised by 28% (the median by which the solid metals' calculated surface energies exceed their liquids' measured surface tensions), and were 0.76 J/m² too high on average, most of all on nitrides, SiC and diamond, and their differences were worse than predicting none (1.04 against 0.54 J/m²). The dipole is unchecked. Where two metals' barriers were calculated to differ by 0.65 eV or more, the measured difference was typically a third of that, so a ranking of metals is the calculation's, and may not hold in real contacts. The 25 electron barriers that were calculated at 0.6 eV or less, with 1.5 eV or more for holes, were 0.5 eV too low on average. About a fifth of the library was added after this comparison: most of its magnets, ordered alloys and semimetals, every crystal of over 24 atoms, and those with Pr, Nd or a noble gas. Eleven electron barriers with those metals, seven of them Cr's, were then 0.77 eV off, or 0.43 without Cr on BN, which was 2.2 eV too low. Three more were stopped unfinished.", "properties": {"electron barrier": {"bar": "missed, with an error in a change of substrate of 0.63 eV, against a bar of 0.40 and 1.31 for predicting no change", "least_change_taken_as_resolved": "0.65 eV"}, "hole barrier": {"bar": "missed, with an error in a change of substrate of 0.80 eV, against a bar of 0.40 and 1.71 for predicting no change", "least_change_taken_as_resolved": "0.8 eV"}}, "failed": {"a barrier's change between two metals on one substrate": "an error of 0.44 eV, against a bar of 0.40 and 0.38 for predicting no change", "work of separation": "an error in a change of 1.04 J/m², against a bar of 0.45 and 0.54 for predicting no change"}}, "known_limit": "Against measurements of liquid metals on crystals with a gap, this method's works of separation did worse than predicting no change. They are those of ideal, clean faces, and can be many times the measured ones, above all on diamond, SiC and nitrides.", "warnings": ["Nothing tests how far the two crystals would react in time, or whether this interface could be grown. Other faces, endings or oxygen contents can give very different values."], "caution": "Some of these results are doubtful; see the notes after them.", "substrate": {"formula": "MgB4", "space_group": "Pnma", "lattice_lengths_A": [5.467, 4.377, 7.393], "face": "(001)", "cells_in_the_ending": 1, "outer_planes_before_relaxing": "B₂, MgB₂ at 0.6 Å, MgB₂ at 2.2 Å, B₂ at 2.8 Å", "on_the_relaxed_bare_face": "each element's outermost atom lies at a depth of 0.0 Å for B and 0.2 Å for Mg", "hse06_gap_eV": 0.67, "r2scan_rvv10_gap_without_spin_orbit_coupling_eV": 0.44, "spin_orbit_coupling_included": false, "bare_ionisation_energy_eV": 4.49, "bare_electron_affinity_eV": 3.82}, "film": {"formula": "CoPt", "space_group": "P4/mmm", "lattice_lengths_A": [2.672, 2.672, 3.711], "face": "(101)", "cells_in_the_ending": 1, "outer_planes_before_relaxing": "CoPt, CoPt at 2.2 Å", "on_the_relaxed_bare_face": "each element's outermost atom lies at a depth of 0.0 Å for Pt and 0.1 Å for Co", "note": "The lattice lengths are the unstrained crystal's, and the bare levels the strained film's.", "bare_work_function_eV": 5.18}, "fit": "2 cells of CoPt(101) on 1 of MgB₄(001), with [10-1] along [010], in 23.9 Å² and 84 atoms; the film is strained by +2.3% and −4.3% in the plane and +1.1% along its normal", "values": {"electron_barrier_eV": 0.78, "hole_barrier_eV": -0.1, "work_of_separation_J_per_m2": 3.74, "shortest_distance_across_A": 2.13, "interface_dipole_eV": 0.58}, "standard_errors": {"electron_barrier_eV": 0.2, "hole_barrier_eV": 0.2, "interface_dipole_eV": 0.2}, "definitions": {"electron_barrier_eV": "The substrate's conduction edge less the Fermi level.", "hole_barrier_eV": "The Fermi level less the substrate's valence edge.", "work_of_separation_J_per_m2": "The energy to part the interface into two relaxed slabs, with the film still strained.", "shortest_distance_across_A": "The shortest distance between an atom of the substrate and one of the film.", "interface_dipole_eV": "How far joining raises the film's levels against the substrate's, from where a common vacuum level puts them.", "standard_errors": "Rough allowances for tied endings, a field in a slab, charge in r²SCAN's bands or a semimetal's gap on the k-mesh. They aren't statistical, and leave out the method's own error."}, "search": ["the learned potential PET-MAD, with D3's dispersion, relaxed 32 placings of 2 pairs of endings, and has a work of separation of 3.89 J/m² for this one", "MgB₄ ends, before relaxing and in one cell of its face, in B₂, MgB₂ at 0.6 Å, MgB₂ at 2.2 Å, B₂ at 2.8 Å", "CoPt ends, before relaxing and in one cell of its face, in CoPt, CoPt at 2.2 Å", "CoPt's (101) is (111) on the fcc-like axes that are often used for it", "the potential has no spin, and was given Ni in place of Co", "in the search, ferromagnetic CoPt kept its bulk's structure throughout"], "other_endings": ["in the same DFT with MgB₄ ending in MgB₂, B₂ at 0.7 Å, B₂ at 1.6 Å, MgB₂ at 2.2 Å, which ranks 0.50 J/m² behind: electron barrier 0.80 eV, hole barrier −0.13 eV, dipole +1.14 eV and work of separation 3.41 J/m², with a bare ionisation energy of 3.91 eV for MgB₄ and Pt–B nearest across (its joined cell's furthest atom, of Co, moved 0.26 Å; less sure, for charge in r²SCAN's own bands, a negative barrier and states deep in a bare slab's gap)"], "bonding": "shortest distance across 2.13 Å (Co–B, the film's atom first); contacts within 1.17 times their covalent radii and 0.7 Å of both atoms' shortest: Co–B 8.4 per nm² at 2.13 Å, Pt–B 25.1 per nm² at 2.17–2.52 Å, Co–Mg 4.2 per nm² at 2.53 Å", "structure": {"cell_A": [[4.377, 0.0, 0.0], [0.0, 5.467, 0.0], [0.0, 0.0, 48.0]], "symbols": "B B Mg B B B B Mg B B B B Mg B B B B Mg B B B B Mg B B B B Mg B B B B Mg B B B B Mg B B B B Mg B B B B Mg B B B B Mg B B B B Mg B B Co Pt Co Pt Co Pt Co Pt Co Pt Co Pt Co Pt Co Pt Co Pt Co Pt Co Pt Co Pt", "substrate_atoms": 60, "positions_from_the_learned_potential_A": [[4.07, 3.41, 7.16], [2.49, 3.41, 7.17], [3.29, 0.26, 7.45], [1.09, 2.53, 7.7], [1.09, 4.27, 7.63], [1.09, 1.49, 9.06], [1.09, 5.17, 9.12], [3.3, 2.93, 9.31], [4.12, 0.7, 9.75], [2.44, 0.7, 9.75], [0.26, 4.73, 10.69], [1.93, 4.73, 10.69], [1.1, 2.45, 11.24], [3.28, 0.29, 11.33], [3.28, 3.95, 11.39], [3.28, 1.21, 12.81], [3.28, 3.02, 12.85], [1.09, 5.22, 12.91], [0.25, 2.0, 13.48], [1.93, 2.0, 13.48], [4.12, 3.46, 14.4], [2.44, 3.46, 14.4], [3.28, 0.24, 14.97], [1.09, 2.45, 15.03], [1.09, 4.26, 15.07], [1.09, 1.53, 16.51], [1.09, 5.18, 16.55], [3.28, 2.98, 16.61], [4.12, 0.73, 17.17], [2.44, 0.73, 17.17], [0.25, 4.74, 18.1], [1.93, 4.74, 18.1], [1.09, 2.49, 18.66], [3.28, 0.29, 18.73], [3.28, 3.94, 18.76], [3.28, 1.21, 20.21], [3.28, 3.02, 20.24], [1.09, 5.22, 20.31], [0.25, 2.0, 20.87], [1.93, 2.0, 20.87], [4.12, 3.46, 21.8], [2.44, 3.46, 21.8], [3.28, 0.24, 22.36], [1.09, 2.45, 22.43], [1.09, 4.26, 22.46], [1.09, 1.52, 23.9], [1.1, 5.18, 23.94], [3.29, 2.99, 24.02], [4.12, 0.74, 24.58], [2.45, 0.74, 24.58], [0.26, 4.75, 25.5], [1.93, 4.75, 25.5], [1.1, 2.53, 26.04], [3.29, 0.28, 26.14], [3.28, 3.95, 26.17], [3.29, 1.16, 27.63], [3.29, 2.97, 27.57], [1.09, 5.28, 27.73], [0.26, 2.21, 28.22], [1.94, 2.18, 28.22], [2.37, 4.32, 40.84], [0.18, 0.22, 40.84], [3.86, 4.32, 38.64], [1.67, 0.22, 38.64], [0.98, 4.32, 36.45], [3.17, 0.22, 36.45], [2.47, 4.32, 34.26], [0.29, 0.22, 34.26], [3.97, 4.32, 32.07], [1.78, 0.22, 32.07], [1.09, 4.32, 29.88], [3.27, 0.22, 29.88], [2.37, 1.59, 40.84], [0.18, 2.95, 40.84], [3.86, 1.59, 38.64], [1.67, 2.95, 38.64], [0.98, 1.59, 36.45], [3.17, 2.95, 36.45], [2.47, 1.59, 34.26], [0.29, 2.95, 34.26], [3.97, 1.59, 32.07], [1.78, 2.95, 32.07], [1.09, 1.59, 29.88], [3.27, 2.95, 29.88]], "relaxed_positions_A": [[4.07, 3.41, 7.16], [2.49, 3.41, 7.17], [3.29, 0.26, 7.45], [1.09, 2.53, 7.7], [1.09, 4.27, 7.63], [1.09, 1.49, 9.06], [1.09, 5.17, 9.12], [3.3, 2.93, 9.31], [4.12, 0.7, 9.75], [2.44, 0.7, 9.75], [0.26, 4.73, 10.69], [1.93, 4.73, 10.69], [1.1, 2.45, 11.24], [3.28, 0.29, 11.33], [3.28, 3.95, 11.39], [3.28, 1.21, 12.81], [3.28, 3.02, 12.85], [1.09, 5.22, 12.91], [0.25, 2.0, 13.48], [1.93, 2.0, 13.48], [4.12, 3.46, 14.4], [2.44, 3.46, 14.4], [3.28, 0.24, 14.97], [1.09, 2.45, 15.03], [1.09, 4.26, 15.07], [1.09, 1.53, 16.51], [1.09, 5.18, 16.55], [3.28, 2.98, 16.61], [4.12, 0.73, 17.17], [2.44, 0.73, 17.17], [0.25, 4.74, 18.1], [1.93, 4.74, 18.1], [1.09, 2.49, 18.66], [3.28, 0.29, 18.73], [3.28, 3.94, 18.76], [3.28, 1.21, 20.21], [3.28, 3.02, 20.24], [1.09, 5.22, 20.31], [0.25, 2.0, 20.87], [1.93, 2.0, 20.87], [4.12, 3.46, 21.8], [2.44, 3.46, 21.8], [3.28, 0.24, 22.36], [1.09, 2.45, 22.43], [1.09, 4.26, 22.46], [1.09, 1.52, 23.91], [1.09, 5.18, 23.93], [3.27, 2.95, 23.99], [4.12, 0.71, 24.56], [2.44, 0.71, 24.56], [0.25, 4.72, 25.48], [1.92, 4.72, 25.48], [1.08, 2.47, 26.07], [3.27, 0.23, 26.1], [3.27, 3.91, 26.11], [3.25, 1.15, 27.53], [3.26, 2.92, 27.52], [1.07, 5.12, 27.8], [0.22, 2.1, 28.29], [1.91, 2.09, 28.27], [2.34, 4.32, 40.94], [0.15, 0.22, 40.94], [3.84, 4.32, 38.75], [1.65, 0.22, 38.75], [0.95, 4.32, 36.56], [3.14, 0.22, 36.56], [2.47, 4.33, 34.42], [0.28, 0.23, 34.34], [4.03, 4.38, 32.15], [1.92, 0.28, 32.2], [1.06, 4.46, 30.24], [3.28, 0.43, 29.58], [2.34, 1.58, 40.94], [0.15, 2.95, 40.94], [3.84, 1.58, 38.75], [1.65, 2.95, 38.75], [0.95, 1.58, 36.56], [3.14, 2.95, 36.56], [2.47, 1.6, 34.4], [0.29, 2.97, 34.35], [4.05, 1.67, 32.14], [1.89, 3.03, 32.19], [1.09, 1.63, 30.18], [3.26, 3.2, 29.71]], "largest_force_eV_per_A": 0.055}, "notes_on_the_results": {"warnings": ["Alone, the slab of MgB₄ has states deep in its gap, as a face that isn't fully reconstructed does. Its bare levels, the dipole and the work may therefore be far from a real surface's, and so may the line-up where the crystals hardly bond.", "The Fermi level has reached r²SCAN's own valence band, whose carriers hold it back, so the barriers are less sure. The edges are read just behind the relaxed atoms.", "A negative barrier's size isn't reliable, since the edges were corrected after the charge had settled, and the k-mesh misses the band's extremum. It means that there is little or no barrier, and that the other is about the gap."]}, "run_times": ["structure search with the learned potential PET-MAD and D3 (84 atoms): 255 s on 16 vCPUs (AMD EPYC).", "r²SCAN+rVV10 potentials and edges of a bulk crystal in our DFT code (20 atoms): 4 s on 16 vCPUs (AMD EPYC).", "HSE06 band edges of a bulk crystal in our DFT code (20 atoms): 6 s on 16 vCPUs (AMD EPYC).", "r²SCAN+rVV10 relaxation of a slab in our DFT code, 5 runs (24 to 84 atoms): 48 to 1,964 s each on 16 vCPUs (AMD EPYC, Intel Xeon).", "r²SCAN+rVV10 single point of a slab in our DFT code, 5 runs (24 to 84 atoms): 45 to 1,983 s each on 16 vCPUs (AMD EPYC, Intel Xeon)."]}